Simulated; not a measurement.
{"series": "Ordered monolayers: R–C≡CH → RCC* + ½ H₂; bare Au(111); 3.92 molecules per nm²", "what_changes": "the tail", "about": "These values are gathered from the members' own records, and the series may have further members that aren't given here. A pair of members is compared in the methods that have both. The methods disagree on it if two put it in opposite orders, each by more than any stated margin, and it's otherwise too close to tell if one is within that margin. Signs are counted likewise. A percentage is null where the mean size is within the margin. Agreement between methods doesn't show that they're right.", "quantities": [{"quantity": "the energy of the equation, per molecule, in eV", "methods_and_checks": ["Plane-wave PAW DFT in VASP 6.6.1, at 0 K with no vibrations. rev-vdW-DF2 relaxed the structures, and r²SCAN+rVV10, optB88-vdW and BEEF-vdW are single points on those. These calculations missed our marks against measured monolayers, as their changes of work function are off by 69 to 87%, mostly too negative, and their energies are unchecked. A second, harder search of 55 random layers found a packing over 0.1 eV lower for 3 of them, by up to 0.3 eV (16%). It moved their changes of work function, which depend strongly on the packing, by about 0.14 eV (12%) on average, and by up to 1.6 eV."], "members": [{"member": "R = butyl", "rev-vdW-DF2": -0.13, "r²SCAN+rVV10": -0.2, "optB88-vdW": -0.16, "BEEF-vdW": 0.43}, {"member": "R = phenyl", "rev-vdW-DF2": -0.2, "r²SCAN+rVV10": -0.3, "optB88-vdW": -0.24, "BEEF-vdW": 0.34}, {"member": "R = octyl", "rev-vdW-DF2": -0.42, "r²SCAN+rVV10": -0.52, "optB88-vdW": -0.6, "BEEF-vdW": 0.22}, {"member": "R = dodecyl", "rev-vdW-DF2": -0.74, "r²SCAN+rVV10": -0.85, "optB88-vdW": -1.06, "BEEF-vdW": 0.02}, {"member": "R = octadecyl", "rev-vdW-DF2": -1.26, "r²SCAN+rVV10": -1.39, "optB88-vdW": -1.81, "BEEF-vdW": -0.31}], "agreement": {"margin": 0.1, "all methods": {"on_each_member's_sign": {"agree": 1, "disagree": 3, "too_close_to_tell": 1}, "on_each_pair's_order": {"agree": 9, "disagree": 0, "too_close_to_tell": 1}}, "r²SCAN+rVV10 against rev-vdW-DF2": {"on_each_member's_sign": {"agree": 5, "disagree": 0}, "on_each_pair's_order": {"agree": 9, "disagree": 0, "too_close_to_tell": 1}, "mean_difference": -0.102, "mean_absolute_difference_as_percent_of_the_mean_size": 18.5, "mean_absolute_difference_in_changes_between_members_as_percent_of_their_mean_size": 4.6}, "optB88-vdW against rev-vdW-DF2": {"on_each_member's_sign": {"agree": 5, "disagree": 0}, "on_each_pair's_order": {"agree": 9, "disagree": 0, "too_close_to_tell": 1}, "mean_difference": -0.224, "mean_absolute_difference_as_percent_of_the_mean_size": 40.7, "mean_absolute_difference_in_changes_between_members_as_percent_of_their_mean_size": 47.1}, "BEEF-vdW against rev-vdW-DF2": {"on_each_member's_sign": {"agree": 1, "disagree": 3, "too_close_to_tell": 1}, "on_each_pair's_order": {"agree": 9, "disagree": 0, "too_close_to_tell": 1}, "mean_difference": 0.69, "mean_absolute_difference_as_percent_of_the_mean_size": 125.5, "mean_absolute_difference_in_changes_between_members_as_percent_of_their_mean_size": 36.4}}}, {"quantity": "the change of work function, in eV", "methods_and_checks": ["Plane-wave PAW DFT in VASP 6.6.1, at 0 K with no vibrations. rev-vdW-DF2 relaxed the structures, and r²SCAN+rVV10, optB88-vdW and BEEF-vdW are single points on those. These calculations missed our marks against measured monolayers, as their changes of work function are off by 69 to 87%, mostly too negative, and their energies are unchecked. A second, harder search of 55 random layers found a packing over 0.1 eV lower for 3 of them, by up to 0.3 eV (16%). It moved their changes of work function, which depend strongly on the packing, by about 0.14 eV (12%) on average, and by up to 1.6 eV."], "members": [{"member": "R = butyl", "rev-vdW-DF2": -2.07, "r²SCAN+rVV10": -2.06, "optB88-vdW": -2.04, "BEEF-vdW": -1.9}, {"member": "R = phenyl", "rev-vdW-DF2": -1.8, "r²SCAN+rVV10": -1.77, "optB88-vdW": -1.75, "BEEF-vdW": -1.62}, {"member": "R = octyl", "rev-vdW-DF2": -1.9, "r²SCAN+rVV10": -1.88, "optB88-vdW": -1.87, "BEEF-vdW": -1.74}, {"member": "R = dodecyl", "rev-vdW-DF2": -1.93, "r²SCAN+rVV10": -1.91, "optB88-vdW": -1.91, "BEEF-vdW": -1.76}, {"member": "R = octadecyl", "rev-vdW-DF2": -1.92, "r²SCAN+rVV10": -1.9, "optB88-vdW": -1.89, "BEEF-vdW": -1.76}], "agreement": {"margin": 0.3, "all methods": {"on_each_member's_sign": {"agree": 5, "disagree": 0}, "on_each_pair's_order": {"agree": 0, "disagree": 0, "too_close_to_tell": 10}}, "r²SCAN+rVV10 against rev-vdW-DF2": {"on_each_member's_sign": {"agree": 5, "disagree": 0}, "on_each_pair's_order": {"agree": 0, "disagree": 0, "too_close_to_tell": 10}, "mean_difference": 0.02, "mean_absolute_difference_as_percent_of_the_mean_size": 1.0, "mean_absolute_difference_in_changes_between_members_as_percent_of_their_mean_size": null}, "optB88-vdW against rev-vdW-DF2": {"on_each_member's_sign": {"agree": 5, "disagree": 0}, "on_each_pair's_order": {"agree": 0, "disagree": 0, "too_close_to_tell": 10}, "mean_difference": 0.032, "mean_absolute_difference_as_percent_of_the_mean_size": 1.7, "mean_absolute_difference_in_changes_between_members_as_percent_of_their_mean_size": null}, "BEEF-vdW against rev-vdW-DF2": {"on_each_member's_sign": {"agree": 5, "disagree": 0}, "on_each_pair's_order": {"agree": 0, "disagree": 0, "too_close_to_tell": 10}, "mean_difference": 0.168, "mean_absolute_difference_as_percent_of_the_mean_size": 8.7, "mean_absolute_difference_in_changes_between_members_as_percent_of_their_mean_size": null}}}]}